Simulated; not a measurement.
{"material": "P2₁2₁2₁ Ag₂SiO₃(001) on P4/mmm K₂PtCl₄(001)", "family": "junctions of semiconductors and insulators", "design": {"substrate": "K2PtCl4", "film": "Ag2SiO3", "fit": 1}, "method": "One abrupt interface between two stoichiometric slabs in vacuum, at 0 K, with the film strained to the substrate. Indices are on the axes of each space group's standard setting. Each crystal was relaxed beforehand in r²SCAN+rVV10 in VASP. The learned potential PET-MAD ranked its faces and endings, and with D3 chose the arrangement, and but for magnetic metals and some other magnets set the film's thinning and inner displacements and each slab's far face, which DFT holds as they are. r²SCAN+rVV10 in our DFT code (PAW, 480 eV, dipole correction) relaxed up to 6 Å on each side of the interface, and the same atoms of each slab alone, for up to three pairs of endings. The values are those of the pair with the highest work of separation less the cost of its two cuts, which is the potential's less what the bare slabs gain in DFT. That pair's bare film is then compared, by its shape, with a table, made once beforehand, of the substrates that this library's calculations relaxed for the same cut of its face. Here the most like of them lies clearly above the lowest in a cell that tiles this one, of those with no more paired anions. So the film is also started from that lowest slab, strained to fit, and relaxed and run in the same way as the search's. It ends 0.07 J/m² lower, so the work of separation, the film's bare levels and the dipole are that film's. The field that carries the film's band edges to the interface in the joined cell is still fitted with the search's own film. Band edges are those of the unstrained bulk crystals in HSE06, plus any spin–orbit shift, lined up by the atoms' potentials in each slab's middle, and followed to the interface along any field there. The spin–orbit shifts of K₂PtCl₄ and Ag₂SiO₃ are from r²SCAN in VASP.", "check_against_measurements": {"summary": "The valence offsets were compared with published measurements on 103 pairs, whatever face was measured, and the conduction offsets on 40, many of them derived from measured gaps. They were 0.91 and 0.93 eV off (root mean square). Half of the valence offsets were within 0.38 eV, but 19 missed by over 1 eV, and the worst by 3.9 eV. Sorted afterwards, those with a face that is said to be made neutral by a partly filled plane, or with a warning of a field, did no better than predicting no change, and those with a gap of over 6 eV were about 1.2 eV off. The work and the dipole are unchecked. About a fifth of the library was added after this comparison: most of its magnets, ordered alloys and semimetals, every crystal of over 24 atoms, and those with Pr, Nd or a noble gas.", "properties": {"valence offset": {"bar": "missed, with a mean error in a change of 0.92 eV, against a bar of 0.35 and 1.76 for predicting no change", "least_change_taken_as_resolved": "0.95 eV"}, "conduction offset": {"bar": "missed, with a mean error in a change of 0.70 eV, against a bar of 0.35 and 1.42 for predicting no change", "least_change_taken_as_resolved": "0.95 eV"}}}, "warnings": ["Nothing tests how far the two crystals would react in time, or whether this interface could be grown. Other faces, endings or oxygen contents can give very different values."], "caution": "Some of these results are doubtful; see the notes after them.", "substrate": {"formula": "K2PtCl4", "space_group": "P4/mmm", "lattice_lengths_A": [6.973, 6.973, 4.049], "face": "(001)", "cells_in_the_ending": 1, "outer_planes_before_relaxing": "K, PtCl₄ at 2.0 Å (the cut goes through a plane of K₂, and leaves it partly filled, with K)", "on_the_relaxed_bare_face": "each element's outermost atom lies at a depth of 0.0 Å for K, 1.7 Å for Cl and 1.7 Å for Pt", "hse06_gap_eV": 3.07, "r2scan_rvv10_gap_without_spin_orbit_coupling_eV": 2.06, "spin_orbit_coupling_included": true, "bare_ionisation_energy_eV": 4.3, "bare_electron_affinity_eV": 1.22}, "film": {"formula": "Ag2SiO3", "space_group": "P2_12_12_1", "lattice_lengths_A": [4.551, 6.998, 9.953], "face": "(001)", "cells_in_the_ending": 1, "outer_planes_before_relaxing": "Ag, O at 0.7 Å, Ag at 1.6 Å, SiO₂ at 2.3 Å", "on_the_relaxed_bare_face": "each element's outermost atom lies at a depth of 0.0 Å for Ag, 0.4 Å for O and 1.7 Å for Si", "note": "The lattice lengths are the unstrained crystal's, and the bare levels the strained film's.", "hse06_gap_eV": 2.02, "r2scan_rvv10_gap_without_spin_orbit_coupling_eV": 0.99, "spin_orbit_coupling_included": true, "bare_ionisation_energy_eV": 6.28, "bare_electron_affinity_eV": 4.26}, "fit": "3 cells of Ag₂SiO₃(001) on 2 of K₂PtCl₄(001), with [010] along [100], in 97.2 Å² and 250 atoms; the film is strained by +2.1% and −0.4% in the plane and −1.5% along its normal", "values": {"valence_offset_eV": 0.61, "conduction_offset_eV": -0.44, "work_of_separation_J_per_m2": 0.66, "shortest_distance_across_A": 2.45, "interface_dipole_eV": 2.59, "alignment": "straddling (type I), with the lower conduction edge in Ag₂SiO₃ and the higher valence edge in Ag₂SiO₃"}, "standard_errors": {}, "definitions": {"valence_offset_eV": "The film's valence edge less the substrate's.", "conduction_offset_eV": "The film's conduction edge less the substrate's.", "work_of_separation_J_per_m2": "The energy to part the interface into two relaxed slabs, with the film still strained.", "shortest_distance_across_A": "The shortest distance between an atom of the substrate and one of the film.", "interface_dipole_eV": "How far joining raises the film's levels against the substrate's, from where a common vacuum level puts them."}, "search": ["the learned potential PET-MAD, with D3's dispersion, relaxed 32 placings, and has a work of separation of 0.79 J/m² for this one, against its own bare slabs", "K₂PtCl₄ ends, before relaxing and in one cell of its face, in K, PtCl₄ at 2.0 Å (the cut goes through a plane of K₂, and leaves it partly filled, with K)", "Ag₂SiO₃ ends, before relaxing and in one cell of its face, in Ag, O at 0.7 Å, Ag at 1.6 Å, SiO₂ at 2.3 Å", "Ag₂SiO₃ is chiral, and the search may have laid it in either hand"], "other_endings": [], "bonding": "shortest distance across 2.45 Å (Ag–Cl, the film's atom first); contacts within 1.17 times their covalent radii and 0.7 Å of both atoms' shortest: Ag–Cl 4.1 per nm² at 2.45–2.83 Å, O–K 8.2 per nm² at 2.54–3.15 Å, Ag–Pt 1.0 per nm² at 2.70 Å, Si–K 2.1 per nm² at 3.00–3.15 Å", "structure": {"cell_A": [[6.973, 0.0, 0.0], [0.0, 13.945, 0.0], [0.0, 0.0, 60.48]], "symbols": "K Pt Cl Cl Cl Cl K K Pt Cl Cl Cl Cl K K Pt Cl Cl Cl Cl K K Pt Cl Cl Cl Cl K K Pt Cl Cl Cl Cl K K Pt Cl Cl Cl Cl K K Pt Cl Cl Cl Cl K K Pt Cl Cl Cl Cl K K Pt Cl Cl Cl Cl K K Pt Cl Cl Cl Cl K Ag O Ag Si O O O O Si Ag O Ag Ag O Ag Si O O O O Si Ag O Ag Ag O Ag Si O O O O Si Ag O Ag Ag O Ag Si O O O O Si Ag O Ag Ag O Ag Si O O O O Si Ag O Ag Ag O Ag Si O O O O Si Ag O Ag Ag O Ag Si O O O O Si Ag O Ag Ag O Ag Si O O O O Si Ag O Ag Ag O Ag Si O O O O Si Ag O Ag Ag O Ag Si O O O O Si Ag O Ag Ag O Ag Si O O O O Si Ag O Ag Ag O Ag Si O O O O Si Ag O Ag Ag O Ag Si O O O O Si Ag O Ag Ag O Ag Si O O O O Si Ag O Ag Ag O Ag Si O O O O Si Ag O Ag", "substrate_atoms": 70, "positions_from_the_learned_potential_A": [[0.01, 3.49, 7.84], [6.97, 13.94, 9.6], [5.33, 5.34, 9.57], [1.64, 1.63, 9.58], [1.64, 5.34, 9.59], [5.33, 1.63, 9.56], [6.97, 3.49, 11.65], [3.49, 0.0, 11.55], [0.0, 0.0, 13.63], [5.34, 5.34, 13.63], [1.64, 1.64, 13.63], [1.64, 5.34, 13.63], [5.34, 1.64, 13.63], [0.0, 3.49, 15.66], [3.49, 0.0, 15.66], [0.0, 0.0, 17.68], [5.34, 5.34, 17.68], [1.64, 1.64, 17.68], [1.64, 5.34, 17.68], [5.34, 1.64, 17.68], [0.0, 3.49, 19.71], [3.49, 0.0, 19.71], [0.0, 0.0, 21.73], [5.34, 5.34, 21.73], [1.64, 1.64, 21.73], [1.64, 5.34, 21.73], [5.34, 1.64, 21.73], [0.05, 3.45, 23.7], [3.49, 13.87, 23.78], [0.06, 13.91, 25.75], [5.2, 5.26, 25.33], [1.64, 1.64, 25.67], [1.3, 4.98, 26.54], [5.39, 1.62, 25.69], [3.42, 1.21, 28.03], [0.01, 10.46, 7.84], [6.97, 6.97, 9.6], [5.33, 12.31, 9.57], [1.64, 8.6, 9.58], [1.64, 12.31, 9.59], [5.33, 8.6, 9.56], [6.97, 10.46, 11.65], [3.49, 6.97, 11.55], [0.0, 6.97, 13.63], [5.34, 12.31, 13.63], [1.64, 8.61, 13.63], [1.64, 12.31, 13.63], [5.34, 8.61, 13.63], [0.0, 10.46, 15.66], [3.49, 6.97, 15.66], [0.0, 6.97, 17.68], [5.34, 12.31, 17.68], [1.64, 8.61, 17.68], [1.64, 12.31, 17.68], [5.34, 8.61, 17.68], [0.0, 10.46, 19.71], [3.49, 6.97, 19.71], [0.0, 6.97, 21.73], [5.34, 12.31, 21.73], [1.64, 8.61, 21.73], [1.64, 12.31, 21.73], [5.34, 8.61, 21.73], [0.12, 10.45, 23.84], [3.38, 7.05, 23.71], [6.83, 6.76, 26.07], [5.41, 12.23, 25.72], [1.41, 8.28, 26.85], [1.72, 12.32, 25.94], [5.4, 8.49, 25.55], [3.79, 6.44, 27.84], [4.05, 3.13, 52.6], [5.63, 1.68, 52.64], [2.58, 0.93, 51.13], [6.03, 1.12, 51.22], [4.84, 4.64, 50.82], [0.48, 5.06, 50.98], [3.21, 2.78, 49.98], [5.85, 2.29, 50.0], [4.67, 3.4, 49.73], [1.03, 3.63, 49.37], [4.81, 4.08, 48.26], [3.0, 0.88, 48.19], [6.51, 5.42, 47.74], [1.24, 2.21, 47.59], [4.58, 2.66, 46.63], [1.16, 2.87, 46.11], [2.35, 4.02, 45.99], [6.7, 3.49, 45.81], [4.11, 1.21, 45.13], [1.5, 1.69, 44.99], [2.68, 5.19, 44.87], [6.22, 4.97, 44.35], [2.56, 4.51, 43.39], [4.3, 3.02, 43.33], [0.82, 3.22, 42.74], [6.07, 1.75, 42.68], [2.72, 1.27, 41.72], [6.14, 1.06, 41.2], [4.96, 4.56, 41.09], [0.61, 5.09, 40.91], [3.2, 2.72, 40.23], [5.81, 2.24, 40.09], [4.63, 3.39, 39.97], [1.09, 3.6, 39.44], [4.74, 4.08, 38.49], [3.0, 0.91, 38.42], [6.48, 5.36, 37.85], [1.23, 2.18, 37.77], [4.58, 2.66, 36.82], [1.16, 2.87, 36.3], [2.35, 4.02, 36.18], [6.7, 3.49, 36.0], [4.11, 1.21, 35.32], [1.5, 1.69, 35.19], [2.68, 5.19, 35.06], [6.22, 4.97, 34.54], [2.58, 4.52, 33.58], [4.36, 3.09, 33.47], [0.79, 3.3, 32.87], [6.1, 1.71, 32.82], [2.73, 1.31, 31.99], [6.03, 1.09, 31.32], [4.79, 4.64, 31.17], [0.48, 5.03, 31.07], [2.94, 2.8, 30.47], [5.48, 2.24, 30.29], [4.37, 3.45, 30.1], [0.86, 3.23, 29.75], [4.43, 3.91, 28.57], [6.29, 3.92, 27.56], [4.05, 7.77, 52.6], [5.63, 6.33, 52.64], [2.58, 5.58, 51.13], [6.03, 5.77, 51.22], [4.84, 9.29, 50.82], [0.48, 9.71, 50.98], [3.21, 7.43, 49.98], [5.85, 6.94, 50.0], [4.67, 8.05, 49.73], [1.03, 8.28, 49.37], [4.81, 8.73, 48.26], [3.0, 5.53, 48.19], [6.51, 10.07, 47.74], [1.24, 6.86, 47.59], [4.58, 7.31, 46.63], [1.16, 7.52, 46.11], [2.35, 8.67, 45.99], [6.7, 8.14, 45.81], [4.11, 5.86, 45.13], [1.5, 6.34, 44.99], [2.68, 9.84, 44.87], [6.22, 9.62, 44.35], [2.56, 9.16, 43.39], [4.3, 7.67, 43.33], [0.82, 7.87, 42.74], [6.07, 6.4, 42.68], [2.72, 5.92, 41.72], [6.14, 5.71, 41.2], [4.96, 9.21, 41.09], [0.61, 9.74, 40.91], [3.2, 7.37, 40.23], [5.81, 6.89, 40.09], [4.63, 8.04, 39.97], [1.09, 8.25, 39.44], [4.74, 8.72, 38.49], [3.0, 5.56, 38.42], [6.48, 10.01, 37.85], [1.23, 6.83, 37.77], [4.58, 7.31, 36.82], [1.16, 7.52, 36.3], [2.35, 8.67, 36.18], [6.7, 8.14, 36.0], [4.11, 5.86, 35.32], [1.5, 6.34, 35.19], [2.68, 9.84, 35.06], [6.22, 9.62, 34.54], [2.57, 9.14, 33.61], [4.26, 7.67, 33.43], [0.74, 7.84, 32.91], [5.95, 6.34, 32.86], [2.6, 5.99, 31.8], [6.04, 5.74, 31.33], [5.0, 9.28, 31.36], [0.67, 9.54, 31.24], [3.17, 7.56, 30.41], [5.76, 6.96, 30.28], [4.63, 8.2, 30.14], [1.1, 8.22, 29.42], [4.82, 8.82, 28.71], [5.12, 10.68, 27.7], [4.05, 12.42, 52.6], [5.63, 10.98, 52.64], [2.58, 10.23, 51.13], [6.03, 10.42, 51.22], [4.84, 13.94, 50.82], [0.48, 0.41, 50.98], [3.21, 12.08, 49.98], [5.85, 11.59, 50.0], [4.67, 12.7, 49.73], [1.03, 12.93, 49.37], [4.81, 13.38, 48.26], [3.0, 10.18, 48.19], [6.51, 0.77, 47.74], [1.24, 11.51, 47.59], [4.58, 11.96, 46.63], [1.16, 12.17, 46.11], [2.35, 13.32, 45.99], [6.7, 12.79, 45.81], [4.11, 10.51, 45.13], [1.5, 10.99, 44.99], [2.68, 0.54, 44.87], [6.22, 0.33, 44.35], [2.56, 13.8, 43.39], [4.3, 12.32, 43.33], [0.82, 12.52, 42.74], [6.07, 11.05, 42.68], [2.72, 10.57, 41.72], [6.14, 10.36, 41.2], [4.96, 13.86, 41.09], [0.61, 0.44, 40.91], [3.2, 12.02, 40.23], [5.81, 11.54, 40.09], [4.63, 12.69, 39.97], [1.09, 12.9, 39.44], [4.74, 13.37, 38.49], [3.0, 10.21, 38.42], [6.48, 0.71, 37.85], [1.23, 11.48, 37.77], [4.58, 11.96, 36.82], [1.16, 12.17, 36.3], [2.35, 13.32, 36.18], [6.7, 12.79, 36.0], [4.11, 10.51, 35.32], [1.5, 10.99, 35.19], [2.68, 0.54, 35.06], [6.22, 0.33, 34.54], [2.58, 13.8, 33.59], [4.32, 12.29, 33.45], [0.89, 12.45, 33.08], [6.16, 11.07, 32.9], [2.74, 10.48, 31.84], [6.27, 10.32, 31.44], [5.02, 13.75, 31.3], [0.49, 0.71, 30.67], [3.45, 11.85, 30.28], [6.09, 11.51, 30.33], [4.87, 12.59, 30.07], [1.74, 13.01, 30.39], [5.05, 13.3, 28.67], [6.88, 0.69, 28.39]], "relaxed_positions_A": [[0.01, 3.49, 7.84], [6.97, 13.94, 9.6], [5.33, 5.34, 9.57], [1.64, 1.63, 9.58], [1.64, 5.34, 9.59], [5.33, 1.63, 9.56], [6.97, 3.49, 11.65], [3.49, 0.0, 11.55], [0.0, 0.0, 13.63], [5.34, 5.34, 13.63], [1.64, 1.64, 13.63], [1.64, 5.34, 13.63], [5.34, 1.64, 13.63], [0.0, 3.49, 15.66], [3.49, 0.0, 15.66], [0.0, 0.0, 17.68], [5.34, 5.34, 17.68], [1.64, 1.64, 17.68], [1.64, 5.34, 17.68], [5.34, 1.64, 17.68], [0.0, 3.49, 19.71], [3.49, 0.0, 19.71], [0.0, 0.0, 21.73], [5.34, 5.34, 21.73], [1.64, 1.64, 21.73], [1.64, 5.34, 21.73], [5.34, 1.64, 21.73], [0.05, 3.46, 23.73], [3.46, 13.86, 23.8], [0.02, 13.89, 25.75], [5.15, 5.27, 25.33], [1.61, 1.61, 25.71], [1.26, 4.98, 26.45], [5.37, 1.6, 25.62], [3.49, 1.24, 28.05], [0.01, 10.46, 7.84], [6.97, 6.97, 9.6], [5.33, 12.31, 9.57], [1.64, 8.6, 9.58], [1.64, 12.31, 9.59], [5.33, 8.6, 9.56], [6.97, 10.46, 11.65], [3.49, 6.97, 11.55], [0.0, 6.97, 13.63], [5.34, 12.31, 13.63], [1.64, 8.61, 13.63], [1.64, 12.31, 13.63], [5.34, 8.61, 13.63], [0.0, 10.46, 15.66], [3.49, 6.97, 15.66], [0.0, 6.97, 17.68], [5.34, 12.31, 17.68], [1.64, 8.61, 17.68], [1.64, 12.31, 17.68], [5.34, 8.61, 17.68], [0.0, 10.46, 19.71], [3.49, 6.97, 19.71], [0.0, 6.97, 21.73], [5.34, 12.31, 21.73], [1.64, 8.61, 21.73], [1.64, 12.31, 21.73], [5.34, 8.61, 21.73], [0.13, 10.43, 23.89], [3.31, 7.07, 23.77], [6.79, 6.77, 26.02], [5.38, 12.22, 25.69], [1.39, 8.27, 26.79], [1.67, 12.31, 25.96], [5.36, 8.51, 25.55], [3.73, 6.4, 27.9], [4.06, 3.13, 52.58], [5.65, 1.69, 52.61], [2.59, 0.94, 51.11], [6.04, 1.13, 51.19], [4.85, 4.65, 50.79], [0.49, 5.07, 50.96], [3.22, 2.79, 49.95], [5.87, 2.3, 49.97], [4.68, 3.41, 49.71], [1.05, 3.64, 49.34], [4.82, 4.09, 48.23], [3.02, 0.89, 48.16], [6.53, 5.43, 47.71], [1.26, 2.22, 47.57], [4.6, 2.67, 46.6], [1.18, 2.88, 46.08], [2.36, 4.03, 45.96], [6.71, 3.5, 45.78], [4.12, 1.22, 45.1], [1.51, 1.7, 44.97], [2.69, 5.2, 44.84], [6.23, 4.98, 44.32], [2.58, 4.52, 43.37], [4.31, 3.03, 43.3], [0.84, 3.23, 42.72], [6.09, 1.76, 42.65], [2.73, 1.28, 41.69], [6.16, 1.07, 41.18], [4.97, 4.57, 41.06], [0.62, 5.1, 40.88], [3.21, 2.73, 40.2], [5.82, 2.25, 40.07], [4.64, 3.4, 39.94], [1.1, 3.61, 39.42], [4.75, 4.08, 38.47], [3.02, 0.92, 38.39], [6.49, 5.37, 37.82], [1.24, 2.19, 37.75], [4.6, 2.67, 36.79], [1.18, 2.88, 36.27], [2.36, 4.03, 36.16], [6.71, 3.5, 35.97], [4.12, 1.22, 35.29], [1.51, 1.7, 35.16], [2.69, 5.2, 35.03], [6.23, 4.98, 34.51], [2.6, 4.52, 33.55], [4.37, 3.08, 33.51], [0.8, 3.32, 32.85], [6.13, 1.72, 32.79], [2.72, 1.33, 31.98], [6.05, 1.09, 31.3], [4.82, 4.64, 31.15], [0.5, 5.05, 30.99], [2.96, 2.8, 30.47], [5.5, 2.23, 30.26], [4.39, 3.45, 30.1], [0.89, 3.23, 29.75], [4.43, 3.9, 28.57], [6.3, 4.03, 27.6], [4.06, 7.78, 52.58], [5.65, 6.34, 52.61], [2.59, 5.59, 51.11], [6.04, 5.78, 51.19], [4.85, 9.3, 50.79], [0.49, 9.72, 50.96], [3.22, 7.44, 49.95], [5.87, 6.95, 49.97], [4.68, 8.06, 49.71], [1.05, 8.29, 49.34], [4.82, 8.74, 48.23], [3.02, 5.54, 48.16], [6.53, 10.08, 47.71], [1.26, 6.87, 47.57], [4.6, 7.32, 46.6], [1.18, 7.53, 46.08], [2.36, 8.68, 45.96], [6.71, 8.15, 45.78], [4.12, 5.87, 45.1], [1.51, 6.35, 44.97], [2.69, 9.85, 44.84], [6.23, 9.63, 44.32], [2.58, 9.16, 43.37], [4.31, 7.68, 43.3], [0.84, 7.88, 42.72], [6.09, 6.41, 42.65], [2.73, 5.93, 41.69], [6.16, 5.72, 41.18], [4.97, 9.22, 41.06], [0.62, 9.75, 40.88], [3.21, 7.38, 40.2], [5.82, 6.9, 40.07], [4.64, 8.05, 39.94], [1.1, 8.26, 39.42], [4.75, 8.73, 38.47], [3.02, 5.57, 38.39], [6.49, 10.02, 37.82], [1.24, 6.84, 37.75], [4.6, 7.32, 36.79], [1.18, 7.53, 36.27], [2.36, 8.68, 36.16], [6.71, 8.15, 35.97], [4.12, 5.87, 35.29], [1.51, 6.35, 35.16], [2.69, 9.85, 35.03], [6.23, 9.63, 34.51], [2.59, 9.15, 33.58], [4.28, 7.66, 33.44], [0.77, 7.85, 32.89], [6.0, 6.35, 32.82], [2.62, 5.99, 31.8], [6.06, 5.75, 31.3], [5.01, 9.27, 31.33], [0.69, 9.55, 31.19], [3.16, 7.56, 30.4], [5.74, 6.96, 30.24], [4.63, 8.2, 30.13], [1.16, 8.35, 29.36], [4.77, 8.82, 28.68], [5.09, 10.72, 27.75], [4.06, 12.43, 52.58], [5.65, 10.99, 52.61], [2.59, 10.24, 51.11], [6.04, 10.43, 51.19], [4.85, 13.95, 50.79], [0.49, 0.42, 50.96], [3.22, 12.09, 49.95], [5.87, 11.6, 49.97], [4.68, 12.71, 49.71], [1.05, 12.94, 49.34], [4.82, 13.39, 48.23], [3.02, 10.19, 48.16], [6.53, 0.78, 47.71], [1.26, 11.52, 47.57], [4.6, 11.97, 46.6], [1.18, 12.18, 46.08], [2.36, 13.33, 45.96], [6.71, 12.8, 45.78], [4.12, 10.52, 45.1], [1.51, 11.0, 44.97], [2.69, 0.55, 44.84], [6.23, 0.34, 44.32], [2.58, 13.81, 43.37], [4.31, 12.33, 43.3], [0.84, 12.52, 42.72], [6.09, 11.05, 42.65], [2.73, 10.58, 41.69], [6.16, 10.37, 41.18], [4.97, 13.87, 41.06], [0.62, 0.45, 40.88], [3.21, 12.03, 40.2], [5.82, 11.54, 40.07], [4.64, 12.7, 39.94], [1.1, 12.91, 39.42], [4.75, 13.38, 38.47], [3.02, 10.21, 38.39], [6.49, 0.72, 37.82], [1.24, 11.49, 37.75], [4.6, 11.97, 36.79], [1.18, 12.18, 36.27], [2.36, 13.33, 36.16], [6.71, 12.8, 35.97], [4.12, 10.52, 35.29], [1.51, 11.0, 35.16], [2.69, 0.55, 35.03], [6.23, 0.34, 34.51], [2.6, 13.8, 33.56], [4.34, 12.27, 33.48], [0.92, 12.44, 33.07], [6.19, 11.07, 32.87], [2.77, 10.5, 31.83], [6.28, 10.32, 31.42], [5.04, 13.74, 31.28], [0.52, 0.73, 30.64], [3.45, 11.85, 30.26], [6.09, 11.5, 30.3], [4.88, 12.6, 30.07], [1.76, 13.02, 30.4], [5.06, 13.28, 28.64], [6.99, 0.49, 28.39]], "largest_force_eV_per_A": 0.047}, "notes_on_the_results": {"warnings": ["K₂PtCl₄'s bare levels, and so the dipole, are those of its partly filled plane, and may be far from a real surface's. So may the line-up, where the crystals hardly bond.", "The slab of Ag₂SiO₃ carries a field, by which its levels are put 0.16 eV higher at the interface than in its middle. The values are less sure for that.", "The joined cell has rearranged, moving an atom of K in K₂PtCl₄ by 1.3 Å and an atom of Ag in Ag₂SiO₃ by 1.6 Å, and another search could end elsewhere.", "Alone, the slab of Ag₂SiO₃ has rearranged, moving an atom of Ag by 3.3 Å. Its bare levels are that slab's, and the work is measured against it.", "The joined cell is the search's own, and wasn't started again from the lower bare film, so it may not be the lowest. A lower one would have a higher work, and could have another line-up and dipole.", "The comparison with measurements had each search's own bare slabs and joined cell, so it doesn't test a work that is found this way."]}, "run_times": ["structure search with the learned potential PET-MAD and D3 (250 atoms): 1,473 s on 16 vCPUs (AMD EPYC).", "r²SCAN+rVV10 potentials and edges of a bulk crystal in our DFT code, 2 runs (7 to 24 atoms): 5 to 16 s each on 16 vCPUs (AMD EPYC).", "HSE06 band edges of a bulk crystal in our DFT code (7 atoms): 10 s on 16 vCPUs (Intel Xeon).", "HSE06 band edges of a bulk crystal in our DFT code (24 atoms): 9 s on 60 vCPUs (AMD EPYC).", "r²SCAN+rVV10 relaxation of a slab in our DFT code, 3 runs (70 to 250 atoms): 88 to 1,069 s each on 16 vCPUs (Intel Xeon).", "r²SCAN+rVV10 single point of a slab in our DFT code (250 atoms): 262 s on 60 vCPUs (Intel Xeon).", "r²SCAN+rVV10 single point of a slab in our DFT code, 2 runs (70 to 180 atoms): 47 to 211 s each on 16 vCPUs (Intel Xeon).", "r²SCAN+rVV10 relaxation of the film that starts from the table's slab in our DFT code (180 atoms): 343 s on 16 vCPUs (Intel Xeon).", "r²SCAN+rVV10 single point of the film that starts from the table's slab in our DFT code (180 atoms): 197 s on 16 vCPUs (Intel Xeon).", "HSE06 band edges of K₂PtCl₄, at listed points and over the zone, in our DFT code (7 atoms): 9 s on 16 vCPUs (Intel Xeon).", "HSE06 band edges of Ag₂SiO₃, at listed points and over the zone, in our DFT code (24 atoms): 29 s on 16 vCPUs (AMD EPYC)."]}